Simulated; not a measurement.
{"material": "Im-3m K(110) on F-43m GaP(110)", "family": "metals on semiconductors and insulators", "design": {"substrate": "GaP", "film": "K", "fit": 1}, "method": "One abrupt interface between two stoichiometric slabs in vacuum, at 0 K, with the film strained to the substrate. Indices are on the axes of each space group's standard setting. Each crystal was relaxed beforehand in r²SCAN+rVV10 in VASP. The learned potential PET-MAD ranked its faces and endings, and with D3 chose the arrangement, and but for magnetic metals and some other magnets set the film's thinning and inner displacements and each slab's far face, which DFT holds as they are. r²SCAN+rVV10 in our DFT code (PAW, 480 eV, dipole correction) relaxed up to 6 Å on each side of the interface, and the same atoms of each slab alone, for up to three pairs of endings. The values are those of the pair with the highest work of separation less the cost of its two cuts, which is the potential's less what the bare slabs gain in DFT. Band edges are those of the unstrained bulk crystals in HSE06, plus any spin–orbit shift from r²SCAN in VASP, lined up by the atoms' potentials in each slab's middle, and followed to the interface along any field there.", "check_against_measurements": {"summary": "The barriers were compared with published measurements on 249 pairs, whatever face was measured and with a pair's two barriers related by its measured gap, and were 0.45 eV off for electrons and 0.53 for holes (root mean square), with the largest misses on wide gaps. Their differences between two substrates under one metal beat predicting none, though for electrons only narrowly without the gaps of over 5 eV, but those between two metals on one substrate didn't: they were 0.44 eV off against 0.38, though 70% of those measured at 0.2 eV or more had the right sign. The works were compared with those of 62 pairs, mostly from liquid drops on ceramics or glass and then raised by 28% (the median by which the solid metals' calculated surface energies exceed their liquids' measured surface tensions), and were 0.76 J/m² too high on average, most of all on nitrides, SiC and diamond, and their differences were worse than predicting none (1.04 against 0.54 J/m²). The dipole is unchecked. Where two metals' barriers were calculated to differ by 0.65 eV or more, the measured difference was typically a third of that, so a ranking of metals is the calculation's, and may not hold in real contacts. The 25 electron barriers that were calculated at 0.6 eV or less, with 1.5 eV or more for holes, were 0.5 eV too low on average. About a fifth of the library was added after this comparison: most of its magnets, ordered alloys and semimetals, every crystal of over 24 atoms, and those with Pr, Nd or a noble gas. Eleven electron barriers with those metals, seven of them Cr's, were then 0.77 eV off, or 0.43 without Cr on BN, which was 2.2 eV too low. Three more were stopped unfinished.", "properties": {"electron barrier": {"bar": "missed, with an error in a change of substrate of 0.63 eV, against a bar of 0.40 and 1.31 for predicting no change", "least_change_taken_as_resolved": "0.65 eV"}, "hole barrier": {"bar": "missed, with an error in a change of substrate of 0.80 eV, against a bar of 0.40 and 1.71 for predicting no change", "least_change_taken_as_resolved": "0.8 eV"}}, "failed": {"a barrier's change between two metals on one substrate": "an error of 0.44 eV, against a bar of 0.40 and 0.38 for predicting no change", "work of separation": "an error in a change of 1.04 J/m², against a bar of 0.45 and 0.54 for predicting no change"}}, "known_limit": "Against measurements of liquid metals on crystals with a gap, this method's works of separation did worse than predicting no change. They are those of ideal, clean faces, and can be many times the measured ones, above all on diamond, SiC and nitrides. Our DFT code often warns that a k-mesh, which is shifted off Γ, lacks the crystal's symmetry. For 107 bulk crystals with that warning, the HSE06 gaps were within 0.1 eV of VASP's. Its effect on the slabs is untested.", "warnings": ["Nothing tests how far the two crystals would react in time, or whether this interface could be grown. Other faces, endings or oxygen contents can give very different values."], "caution": "Some of these results are doubtful; see the notes after them.", "substrate": {"formula": "GaP", "space_group": "F-43m", "lattice_lengths_A": [5.434, 5.434, 5.434], "face": "(110)", "cells_in_the_ending": 1, "outer_planes_before_relaxing": "GaP, GaP at 1.9 Å", "on_the_relaxed_bare_face": "each element's outermost atom lies at a depth of 0.0 Å for P and 0.6 Å for Ga", "hse06_gap_eV": 2.21, "r2scan_rvv10_gap_without_spin_orbit_coupling_eV": 1.79, "spin_orbit_coupling_included": true, "bare_ionisation_energy_eV": 5.74, "bare_electron_affinity_eV": 3.53}, "film": {"formula": "K", "space_group": "Im-3m", "lattice_lengths_A": [5.304, 5.304, 5.304], "face": "(110)", "cells_in_the_ending": 1, "outer_planes_before_relaxing": "K, K at 3.8 Å", "note": "The lattice lengths are the unstrained crystal's, and the bare levels the strained film's.", "bare_work_function_eV": 2.37}, "fit": "2 cells of K(110) on 2 of GaP(110), with [001] along [001], in 41.8 Å² and 48 atoms; the film is strained by +2.5% and +2.5% in the plane and −1.7% along its normal", "values": {"electron_barrier_eV": 1.47, "hole_barrier_eV": 0.74, "work_of_separation_J_per_m2": 0.77, "shortest_distance_across_A": 3.12, "interface_dipole_eV": -2.64}, "standard_errors": {}, "definitions": {"electron_barrier_eV": "The substrate's conduction edge less the Fermi level.", "hole_barrier_eV": "The Fermi level less the substrate's valence edge.", "work_of_separation_J_per_m2": "The energy to part the interface into two relaxed slabs, with the film still strained.", "shortest_distance_across_A": "The shortest distance between an atom of the substrate and one of the film.", "interface_dipole_eV": "How far joining raises the film's levels against the substrate's, from where a common vacuum level puts them."}, "search": ["the learned potential PET-MAD, with D3's dispersion, relaxed 32 placings, and has a work of separation of 0.69 J/m² for this one", "GaP ends, before relaxing and in one cell of its face, in GaP, GaP at 1.9 Å"], "other_endings": [], "bonding": "shortest distance across 3.12 Å (K–P, the film's atom first); contacts within 1.17 times their covalent radii and 0.7 Å of both atoms' shortest: K–P 12.0 per nm² at 3.12–3.49 Å, K–Ga 9.6 per nm² at 3.13–3.74 Å", "structure": {"cell_A": [[0.0, 5.434, 0.0], [-7.685, 0.0, 0.0], [0.0, 0.0, 44.8]], "symbols": "Ga P Ga P Ga P Ga P Ga P Ga P Ga P Ga P Ga P Ga P Ga P Ga P Ga P Ga P Ga P Ga P Ga P Ga P Ga P Ga P K K K K K K K K", "substrate_atoms": 40, "positions_from_the_learned_potential_A": [[-1.93, 2.34, 7.43], [-3.85, 1.2, 6.83], [-3.84, 0.0, 8.88], [-1.92, 4.08, 8.97], [-1.92, 2.7, 10.89], [-3.84, 1.34, 10.86], [-3.84, 0.0, 12.79], [-1.92, 4.08, 12.79], [-1.92, 2.72, 14.71], [-3.84, 1.36, 14.71], [-3.84, 0.0, 16.64], [-1.92, 4.08, 16.64], [-1.92, 2.72, 18.56], [-3.84, 1.36, 18.56], [-3.84, 5.42, 20.43], [-1.92, 4.07, 20.51], [-1.93, 2.74, 22.43], [-3.84, 1.38, 22.36], [-3.85, 5.13, 23.9], [-1.94, 3.97, 24.53], [-5.77, 2.34, 7.43], [-0.01, 1.2, 6.83], [-0.0, 0.0, 8.88], [-5.77, 4.08, 8.97], [-5.76, 2.7, 10.89], [-0.0, 1.34, 10.86], [0.0, 0.0, 12.79], [-5.76, 4.08, 12.79], [-5.76, 2.72, 14.71], [0.0, 1.36, 14.71], [0.0, 0.0, 16.64], [-5.76, 4.08, 16.64], [-5.76, 2.72, 18.56], [0.0, 1.36, 18.56], [-7.68, 5.43, 20.44], [-5.77, 4.07, 20.5], [-5.76, 2.74, 22.43], [-0.0, 1.37, 22.4], [-0.01, 5.05, 23.87], [-5.76, 3.97, 24.52], [-0.37, 4.33, 37.97], [-0.38, 1.62, 34.29], [-0.39, 4.39, 30.38], [-7.66, 1.93, 26.37], [-4.22, 1.62, 37.97], [-4.22, 4.33, 34.29], [-4.32, 1.6, 30.77], [-3.91, 4.21, 27.32]], "relaxed_positions_A": [[-1.93, 2.34, 7.43], [-3.85, 1.2, 6.83], [-3.84, 0.0, 8.88], [-1.92, 4.08, 8.97], [-1.92, 2.7, 10.89], [-3.84, 1.34, 10.86], [-3.84, 0.0, 12.79], [-1.92, 4.08, 12.79], [-1.92, 2.72, 14.71], [-3.84, 1.36, 14.71], [-3.84, 0.0, 16.64], [-1.92, 4.08, 16.64], [-1.92, 2.72, 18.56], [-3.84, 1.36, 18.56], [-3.84, 5.45, 20.5], [-1.93, 4.07, 20.49], [-1.98, 2.74, 22.45], [-3.85, 1.33, 22.46], [-3.85, 5.6, 24.57], [-1.95, 4.03, 24.46], [-5.77, 2.34, 7.43], [-0.01, 1.2, 6.83], [-0.0, 0.0, 8.88], [-5.77, 4.08, 8.97], [-5.76, 2.7, 10.89], [-0.0, 1.34, 10.86], [0.0, 0.0, 12.79], [-5.76, 4.08, 12.79], [-5.76, 2.72, 14.71], [0.0, 1.36, 14.71], [0.0, 0.0, 16.64], [-5.76, 4.08, 16.64], [-5.76, 2.72, 18.56], [0.0, 1.36, 18.56], [-7.69, 5.42, 20.45], [-5.76, 4.07, 20.49], [-5.71, 2.74, 22.45], [-0.0, 1.39, 22.37], [-0.0, 4.96, 23.74], [-5.74, 4.02, 24.46], [-0.37, 4.25, 38.08], [-0.37, 1.53, 34.4], [-0.34, 4.29, 30.39], [-7.69, 1.86, 25.83], [-4.21, 1.53, 38.08], [-4.22, 4.25, 34.4], [-4.2, 1.39, 30.74], [-3.85, 3.12, 26.78]], "largest_force_eV_per_A": 0.061}, "notes_on_the_results": {"warnings": ["The joined cell has rearranged, moving an atom of K in K by 1.3 Å, and another search could end elsewhere."]}, "run_times": ["structure search with the learned potential PET-MAD and D3 (48 atoms): 114 s on 16 vCPUs (AMD EPYC).", "r²SCAN+rVV10 potentials and edges of a bulk crystal in our DFT code (2 atoms): 3 s on 16 vCPUs (AMD EPYC).", "HSE06 band edges of a bulk crystal in our DFT code (2 atoms): 8 s on 16 vCPUs (Intel Xeon).", "r²SCAN+rVV10 relaxation of a slab in our DFT code, 2 runs (8 to 48 atoms): 20 to 319 s each on 16 vCPUs (AMD EPYC).", "r²SCAN+rVV10 single point of a slab in our DFT code, 2 runs (8 to 48 atoms): 12 to 286 s each on 16 vCPUs (AMD EPYC, Intel Xeon).", "r²SCAN+rVV10 relaxation of a slab in our DFT code (40 atoms): 27 s on 16 vCPUs (Intel Xeon).", "r²SCAN+rVV10 single point of a slab in our DFT code (40 atoms): 24 s on 16 vCPUs (AMD EPYC)."]}